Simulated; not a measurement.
{"subject": "Diffusion of Ti's own atoms along the (11-21)[1-100] symmetric tilt boundary of Ti (hcp)", "series": ["Solutes and the host's own atoms diffusing along the (11-21)[1-100] symmetric tilt boundary of Ti (hcp), in which the moving element changes", "Diffusion of the host's own atoms along grain boundaries of Ti (hcp), in which the boundary changes", "Diffusion of the host's own atoms along the (11-21)[1-100] symmetric tilt boundary of metals, in which the host changes"], "method": "Plane-wave PAW r²SCAN, at a cutoff of 360 eV, with no spin–orbit coupling, zero-point energy, tunnelling or entropy. The periodic cell has 108 sites and one defect, 9.0 Å from its images. Its size is fixed, as are the atoms at its second boundary, 12.5 Å away. The perfect crystal's cell has 96 sites, and meshes that are about as dense. A learned potential proposed the defect's forms and the hops between them, some of several atoms at once, within about 4.5 Å of the boundary. An optimiser of ours then relaxed on r²SCAN's forces the forms that might be lowest, and the forms and saddles of the lowest routes, aiming at 0.03 eV/Å, on 6 k-points and with a Gaussian smearing of 0.25 eV. Those runs had no spin. For some lesser hop it found only a path that stays under the route's top, and no saddle. Each relaxed hop was traced from end to end, in steps that move no atom by more than about 1 Å, so a short one may have no points but its ends and its top. No frequencies were calculated. Each energy is a single point on 33 k-points, with a search for lower electronic states, extrapolated from a smearing of 0.15 eV. There the program solves a few k-points and interpolates to the rest, and the search's trials take a coarser mesh. The other methods are such single points on r²SCAN's deciding structures, on 33 k-points, scaled to their own volume of Ti: PBEsol (330 eV, lengths × 0.9884) and RPBE (330 eV, lengths × 1.0113). Lengths, charges and moments are r²SCAN's. A route is a chain of hops that carries the defect on without end, at least partly along the named direction, and its migration barrier is its highest point over that defect's lowest form. An activation energy adds the cost of forming that defect, with the host's atoms taken from or given to the perfect crystal.", "known_errors": "In random cases without a gap, a second search, twice as hard and on another potential, changed the easiest direction's value by 0.03 eV on average (2% of the mean value), and by over 0.1 eV in 4 of 32, and the other direction's by 0.02 eV on average (1% of the mean value), and by over 0.1 eV in 3 of 32. In tests, mostly of metals' grain boundaries, a new search in a cell of about twice the area changed the easiest direction's value by 0.15 eV on average (8% of the mean value), and by over 0.1 eV in 7 of 12, and the other direction's by 0.13 eV on average (6% of the mean value), and by over 0.1 eV in 3 of 11. One ordered boundary or interface at 0 K isn't a real one, which is more disordered and has many routes.", "lab_check": "This sort missed its lab check, of activation energies in metals. Differences between guests in one metal were off by 0.41 eV, or 148% of their measured size. Differences between metals' self-diffusion were off by 0.50 eV, or 54% of their measured size. Most guests' measurements are of the triple product, which includes segregation, and were compared with the route's top over the guest in the perfect crystal. The median of three of our higher-energy boundaries stood for a polycrystal. Each was taken in its easiest direction, though a real polycrystal needs the harder ones too.", "clean_boundary": {"method": "r²SCAN", "crystal": "hcp", "disorientation_deg": 35.11, "energy_J_m2": 0.288, "excess_volume_A": -0.05, "work_of_separation_J_m2": 3.92, "roomiest_hole_radius_A": 2.02, "roomiest_hole_radius_in_the_bulk_A": 2.05, "repeat_in_coincidence_cells": 1, "found_by": "A search of 12,487 trials on interatomic potentials, ranked by the learned PET-MAD, varied the grains' slide, the boundary's number of atoms and its repeat, at the crystal's composition. r²SCAN relaxed the lowest candidates, and this is the lowest of those that ended soundly, or the simplest that ties with it."}, "doubts": ["Some of these results are doubtful; see the notes after them."], "in_the_perfect_crystal": [{"defect": "the Ti vacancy", "searched": {"PET-MAD": {"starts": 5, "forms": 1, "paths": 2}, "r²SCAN": {"forms": 1, "paths": 1}}, "forms": [{"form": "A", "emptiest_Ti_site_before_it_was_emptied": {"neighbours_A": {"Ti": [2.87, 2.87, 2.87, 2.87, 2.87, 2.87, 2.94, 2.94, 2.94, 2.94, 2.94, 2.94]}, "next_atom_beyond_those_A": 4.11, "Voronoi_volume_A3": 17.3}, "nearest_atom_to_that_site_now_A": 2.83, "over_the_lowest_form_eV": {"r²SCAN": 0.0}}], "formation_energy_eV": {"r²SCAN": 2.34, "PBEsol": 2.16, "RPBE": 2.05}, "main_hops": [{"hop": 1, "between_forms": ["A", "A"], "atoms_that_move_A": [["Ti", 2.95]], "Ti_at_the_top": {"neighbours_A": {"Ti": [2.53, 2.76, 2.76, 2.91, 2.91, 2.93, 3.1, 3.11]}, "next_atom_beyond_those_A": 3.4, "Voronoi_volume_A3": 21.1, "moment_muB": 1.03}, "top_over_its_two_ends_eV": {"r²SCAN": [0.56, 0.56]}, "top_over_the_lowest_form_eV": {"r²SCAN": 0.56}}], "lowest_route_in_any_direction": {"hops_in_a_repeat": 1, "repeat_A": 2.94, "highest_hop": 1, "migration_barrier_eV": {"r²SCAN": 0.56, "PBEsol": 0.53, "RPBE": 0.62}}}, {"defect": "the Ti interstitial", "searched": {"PET-MAD": {"starts": 52, "forms": 7, "paths": 183}, "r²SCAN": {"forms": 7, "paths": 4, "further_tops_looked_at": 1}}, "forms": [{"form": "A", "Ti_atom_farthest_off_a_site": {"neighbours_A": {"Ti": [2.17, 2.17, 2.17]}, "next_atom_beyond_those_A": 2.9, "Voronoi_volume_A3": 13.5, "from_the_nearest_Ti_site_A": 1.69}, "host_atoms_well_off_their_sites": 1, "over_the_lowest_form_eV": {"r²SCAN": 0.0}}, {"form": "B", "Ti_atom_farthest_off_a_site": {"neighbours_A": {"Ti": [2.15, 2.34, 2.46]}, "next_atom_beyond_those_A": 2.78, "Voronoi_volume_A3": 14.9, "from_the_nearest_Ti_site_A": 1.36}, "host_atoms_well_off_their_sites": 2, "over_the_lowest_form_eV": {"r²SCAN": 0.23}}, {"form": "C", "Ti_atom_farthest_off_a_site": {"neighbours_A": {"Ti": [2.44, 2.44, 2.44, 2.44, 2.44, 2.44]}, "next_atom_beyond_those_A": 3.46, "Voronoi_volume_A3": 14.2, "from_the_nearest_Ti_site_A": 2.05}, "host_atoms_well_off_their_sites": 1, "over_the_lowest_form_eV": {"r²SCAN": 0.24}}, {"form": "D", "Ti_atom_farthest_off_a_site": {"neighbours_A": {"Ti": [2.26, 2.37, 2.46, 2.63, 2.63, 2.83, 2.96, 2.98, 2.98]}, "next_atom_beyond_those_A": 3.51, "Voronoi_volume_A3": 14.6, "from_the_nearest_Ti_site_A": 1.15}, "host_atoms_well_off_their_sites": 2, "over_the_lowest_form_eV": {"r²SCAN": 0.45}}, {"form": "E", "Ti_atom_farthest_off_a_site": {"neighbours_A": {"Ti": [2.02, 2.47, 2.47, 2.47]}, "next_atom_beyond_those_A": 3.04, "Voronoi_volume_A3": 14.7, "from_the_nearest_Ti_site_A": 1.01}, "host_atoms_well_off_their_sites": 2, "over_the_lowest_form_eV": {"r²SCAN": 0.45}}, {"form": "F", "Ti_atom_farthest_off_a_site": {"neighbours_A": {"Ti": [2.26, 2.26, 2.52, 2.52, 2.77, 2.77, 2.86, 2.86]}, "next_atom_beyond_those_A": 3.62, "Voronoi_volume_A3": 14.2, "from_the_nearest_Ti_site_A": 1.5}, "host_atoms_well_off_their_sites": 1, "over_the_lowest_form_eV": {"r²SCAN": 0.46}}, {"form": "G", "Ti_atom_farthest_off_a_site": {"neighbours_A": {"Ti": [2.29, 2.29, 2.49, 2.57, 2.74, 2.8, 2.84, 2.93]}, "next_atom_beyond_those_A": 3.5, "Voronoi_volume_A3": 14.6, "from_the_nearest_Ti_site_A": 1.28}, "host_atoms_well_off_their_sites": 2, "over_the_lowest_form_eV": {"r²SCAN": 0.48}}], "formation_energy_eV": {"r²SCAN": 2.49, "PBEsol": 2.37, "RPBE": 2.61}, "main_hops": [{"hop": 1, "between_forms": ["A", "B"], "atoms_that_move_A": [["Ti", 1.14]], "Ti_at_the_top": {"neighbours_A": {"Ti": [2.26, 2.39, 2.51, 2.65, 2.77, 2.83]}, "next_atom_beyond_those_A": 2.94, "Voronoi_volume_A3": 15.4, "moment_muB": 0.4}, "top_over_its_two_ends_eV": {"r²SCAN": [0.36, 0.13]}, "top_over_the_lowest_form_eV": {"r²SCAN": 0.36}}], "lowest_route_in_any_direction": {"hops_in_a_repeat": 2, "repeat_A": 2.94, "highest_hop": 1, "migration_barrier_eV": {"r²SCAN": 0.36, "PBEsol": 0.28, "RPBE": 0.31}}}], "at_the_boundary": [{"defect": "the Ti vacancy", "searched": {"PET-OMAD": {"starts": 31, "forms": 6, "paths": 35}, "r²SCAN": {"forms": 6, "paths": 2, "further_tops_looked_at": 5}}, "forms": [{"form": "A", "emptiest_Ti_site_before_it_was_emptied": {"height_A": 1.79, "neighbours_A": {"Ti": [2.75, 2.76, 2.78, 2.78, 2.82, 2.83, 2.87, 2.92, 3.03, 3.05, 3.13, 3.35]}, "next_atom_beyond_those_A": 3.78, "Voronoi_volume_A3": 17.3}, "nearest_atom_to_that_site_now_A": 1.66, "host_atoms_well_off_their_sites": 1, "over_the_lowest_form_eV": {"r²SCAN": 0.0}}, {"form": "B", "emptiest_Ti_site_before_it_was_emptied": {"height_A": 0.19, "neighbours_A": {"Ti": [2.73, 2.75, 2.77, 2.77, 2.78, 2.79, 2.8, 2.86, 2.92, 2.96, 3.21, 3.35]}, "next_atom_beyond_those_A": 3.86, "Voronoi_volume_A3": 16.7}, "nearest_atom_to_that_site_now_A": 2.01, "over_the_lowest_form_eV": {"r²SCAN": 0.03}}, {"form": "C", "emptiest_Ti_site_before_it_was_emptied": {"height_A": 2.43, "neighbours_A": {"Ti": [2.8, 2.83, 2.83, 2.84, 2.86, 2.87, 2.87, 2.89, 2.89, 3.03, 3.1, 3.3]}, "next_atom_beyond_those_A": 3.78, "Voronoi_volume_A3": 17.5}, "nearest_atom_to_that_site_now_A": 1.89, "host_atoms_well_off_their_sites": 1, "over_the_lowest_form_eV": {"r²SCAN": 0.07}}, {"form": "D", "emptiest_Ti_site_before_it_was_emptied": {"height_A": 3.16, "neighbours_A": {"Ti": [2.82, 2.84, 2.85, 2.86, 2.87, 2.89, 2.89, 2.89, 2.89, 2.95, 3.13, 3.21]}, "next_atom_beyond_those_A": 3.86, "Voronoi_volume_A3": 17.5}, "nearest_atom_to_that_site_now_A": 2.79, "over_the_lowest_form_eV": {"r²SCAN": 0.59}}, {"form": "E", "emptiest_Ti_site_before_it_was_emptied": {"height_A": 3.91, "neighbours_A": {"Ti": [2.76, 2.81, 2.84, 2.84, 2.85, 2.85, 2.86, 2.86, 2.88, 2.89, 3.1, 3.21]}, "next_atom_beyond_those_A": 4.0, "Voronoi_volume_A3": 17.0}, "nearest_atom_to_that_site_now_A": 2.13, "over_the_lowest_form_eV": {"r²SCAN": 0.64}}, {"form": "F", "emptiest_Ti_site_before_it_was_emptied": {"height_A": 4.47, "neighbours_A": {"Ti": [2.81, 2.84, 2.84, 2.86, 2.87, 2.87, 2.87, 2.87, 2.89, 2.89, 3.05, 3.05]}, "next_atom_beyond_those_A": 3.97, "Voronoi_volume_A3": 17.1}, "nearest_atom_to_that_site_now_A": 2.72, "over_the_lowest_form_eV": {"r²SCAN": 0.74}}], "formation_energy_eV": {"r²SCAN": 1.71, "PBEsol": 1.54, "RPBE": 1.44}, "main_hops": [{"hop": 1, "between_forms": ["B", "A"], "atoms_that_move_A": [["Ti", 0.95]], "Ti_at_the_top": {"height_A": 1.31, "neighbours_A": {"Ti": [2.73, 2.75, 2.77, 2.77, 2.9, 2.96, 3.01, 3.12, 3.22]}, "next_atom_beyond_those_A": 3.47, "Voronoi_volume_A3": 20.2, "moment_muB": 0.43}, "top": "Its higher end, as no barrier was found between the two.", "top_over_its_two_ends_eV": {"r²SCAN": [0.0, 0.03]}, "top_over_the_lowest_form_eV": {"r²SCAN": 0.03}}, {"hop": 2, "between_forms": ["B", "A"], "atoms_that_move_A": [["Ti", 1.99], ["Ti", 1.98], ["Ti", 1.03], ["Ti", 0.8]], "Ti_at_the_top": {"height_A": 1.35, "neighbours_A": {"Ti": [2.7, 2.74, 2.76, 2.8, 2.92, 3.15, 3.15, 3.18, 3.27, 3.28, 3.32]}, "next_atom_beyond_those_A": 3.5, "Voronoi_volume_A3": 20.4, "moment_muB": 0.61}, "top_over_its_two_ends_eV": {"r²SCAN": [0.13, 0.16]}, "top_over_the_lowest_form_eV": {"r²SCAN": 0.16}}], "lowest_route_along_[1-100]": {"hops_in_a_repeat": 4, "repeat_A": {"[1-100]": 12.71, "[11-2-6]": 4.86}, "highest_hop": 2, "migration_barrier_eV": {"r²SCAN": 0.16, "PBEsol": 0.17, "RPBE": 0.17}}, "lowest_route_along_[11-2-6]": {"hops_in_a_repeat": 4, "repeat_A": {"[1-100]": 12.71, "[11-2-6]": 4.86}, "highest_hop": 2, "migration_barrier_eV": {"r²SCAN": 0.16, "PBEsol": 0.17, "RPBE": 0.17}}}, {"defect": "the Ti interstitial", "searched": {"PET-OMAD": {"starts": 100, "forms": 26, "paths": 2255}, "r²SCAN": {"forms": 11, "paths": 8, "further_tops_looked_at": 42}}, "forms": [{"form": "A", "Ti_atom_farthest_off_a_site": {"height_A": 1.43, "neighbours_A": {"Ti": [2.31, 2.38, 2.51, 2.54, 2.71, 2.81, 2.89]}, "next_atom_beyond_those_A": 3.03, "Voronoi_volume_A3": 14.8, "from_the_nearest_Ti_site_A": 1.35, "moment_muB": 0.15}, "host_atoms_well_off_their_sites": 2, "over_the_lowest_form_eV": {"r²SCAN": 0.0}}, {"form": "B", "Ti_atom_farthest_off_a_site": {"height_A": 0.75, "neighbours_A": {"Ti": [2.32, 2.34, 2.5, 2.57, 2.69, 2.81, 2.88]}, "next_atom_beyond_those_A": 3.05, "Voronoi_volume_A3": 14.7, "from_the_nearest_Ti_site_A": 1.59, "moment_muB": 0.12}, "host_atoms_well_off_their_sites": 1, "over_the_lowest_form_eV": {"r²SCAN": 0.05}}, {"form": "C", "Ti_atom_farthest_off_a_site": {"height_A": 0.76, "neighbours_A": {"Ti": [2.32, 2.34, 2.51, 2.57, 2.68, 2.81, 2.88]}, "next_atom_beyond_those_A": 3.04, "Voronoi_volume_A3": 14.7, "from_the_nearest_Ti_site_A": 1.59, "moment_muB": 0.12}, "host_atoms_well_off_their_sites": 1, "over_the_lowest_form_eV": {"r²SCAN": 0.05}}, {"form": "D", "Ti_atom_farthest_off_a_site": {"height_A": 1.75, "neighbours_A": {"Ti": [2.33, 2.33]}, "next_atom_beyond_those_A": 2.59, "Voronoi_volume_A3": 14.6, "from_the_nearest_Ti_site_A": 1.38, "moment_muB": 0.22}, "host_atoms_well_off_their_sites": 2, "over_the_lowest_form_eV": {"r²SCAN": 0.09}}, {"form": "E", "Ti_atom_farthest_off_a_site": {"height_A": 2.3, "neighbours_A": {"Ti": [2.3, 2.41, 2.67, 2.68, 2.78, 2.79, 2.88, 2.92, 3.04]}, "next_atom_beyond_those_A": 3.49, "Voronoi_volume_A3": 15.6, "from_the_nearest_Ti_site_A": 1.41, "moment_muB": -0.15}, "host_atoms_well_off_their_sites": 2, "over_the_lowest_form_eV": {"r²SCAN": 0.18}}, {"form": "F", "Ti_atom_farthest_off_a_site": {"height_A": 3.02, "neighbours_A": {"Ti": [2.25, 2.26, 2.39]}, "next_atom_beyond_those_A": 2.74, "Voronoi_volume_A3": 14.3, "from_the_nearest_Ti_site_A": 1.7, "moment_muB": -0.02}, "host_atoms_well_off_their_sites": 1, "over_the_lowest_form_eV": {"r²SCAN": 0.19}}, {"form": "G", "Ti_atom_farthest_off_a_site": {"height_A": 1.8, "neighbours_A": {"Ti": [2.16, 2.37, 2.46, 2.71, 2.78]}, "next_atom_beyond_those_A": 2.89, "Voronoi_volume_A3": 14.7, "from_the_nearest_Ti_site_A": 1.55}, "host_atoms_well_off_their_sites": 2, "over_the_lowest_form_eV": {"r²SCAN": 0.24}}, {"form": "H", "Ti_atom_farthest_off_a_site": {"height_A": 3.03, "neighbours_A": {"Ti": [2.24, 2.28, 2.4]}, "next_atom_beyond_those_A": 2.74, "Voronoi_volume_A3": 14.4, "from_the_nearest_Ti_site_A": 1.61}, "host_atoms_well_off_their_sites": 2, "over_the_lowest_form_eV": {"r²SCAN": 0.29}}, {"form": "I", "Ti_atom_farthest_off_a_site": {"height_A": 2.37, "neighbours_A": {"Ti": [2.24, 2.25, 2.3]}, "next_atom_beyond_those_A": 2.75, "Voronoi_volume_A3": 14.0, "from_the_nearest_Ti_site_A": 1.47}, "host_atoms_well_off_their_sites": 1, "over_the_lowest_form_eV": {"r²SCAN": 0.3}}, {"form": "J", "Ti_atom_farthest_off_a_site": {"height_A": 2.43, "neighbours_A": {"Ti": [2.28, 2.32, 2.32]}, "next_atom_beyond_those_A": 2.82, "Voronoi_volume_A3": 14.4, "from_the_nearest_Ti_site_A": 1.38, "moment_muB": 0.01}, "host_atoms_well_off_their_sites": 2, "over_the_lowest_form_eV": {"r²SCAN": 0.37}}], "formation_energy_eV": {"r²SCAN": 1.92, "PBEsol": 1.7, "RPBE": 1.83}, "main_hops": [{"hop": 1, "between_forms": ["H", "B"], "atoms_that_move_A": [["Ti", 2.39], ["Ti", 1.82], ["Ti", 1.18], ["Ti", 1.02], ["Ti", 0.96], ["Ti", 0.93]], "Ti_at_the_top": {"height_A": 2.43, "neighbours_A": {"Ti": [2.42, 2.44]}, "next_atom_beyond_those_A": 2.71, "Voronoi_volume_A3": 16.3, "moment_muB": -0.48}, "top_over_its_two_ends_eV": {"r²SCAN": [0.08, 0.32]}, "top_over_the_lowest_form_eV": {"r²SCAN": 0.37}}, {"hop": 2, "between_forms": ["B", "H"], "atoms_that_move_A": [["Ti", 1.33], ["Ti", 0.87], ["Ti", 0.84]], "Ti_at_the_top": {"height_A": 2.75, "neighbours_A": {"Ti": [2.25, 2.37, 2.45, 2.62, 2.65, 2.84]}, "next_atom_beyond_those_A": 2.9, "Voronoi_volume_A3": 14.5, "moment_muB": 0.03}, "top_over_its_two_ends_eV": {"r²SCAN": [0.42, 0.19]}, "top_over_the_lowest_form_eV": {"r²SCAN": 0.47}}, {"hop": 3, "between_forms": ["B", "G"], "atoms_that_move_A": [["Ti", 1.83], ["Ti", 1.75], ["Ti", 1.35], ["Ti", 1.33], ["Ti", 0.88]], "Ti_at_the_top": {"height_A": 2.4, "neighbours_A": {"Ti": [2.36, 2.54, 2.56, 2.62, 2.73, 2.74, 2.82, 2.98]}, "next_atom_beyond_those_A": 3.32, "Voronoi_volume_A3": 15.6, "moment_muB": 0.19}, "top_over_its_two_ends_eV": {"r²SCAN": [0.45, 0.26]}, "top_over_the_lowest_form_eV": {"r²SCAN": 0.5}}], "lowest_route_along_[1-100]": {"hops_in_a_repeat": 2, "repeat_A": {"[1-100]": 5.08, "[11-2-6]": 0.0}, "highest_hop": 2, "migration_barrier_eV": {"r²SCAN": 0.47, "PBEsol": 0.47, "RPBE": 0.55}}, "lowest_route_along_[11-2-6]": {"hops_in_a_repeat": 2, "repeat_A": {"[1-100]": 2.54, "[11-2-6]": 4.86}, "highest_hop": 3, "migration_barrier_eV": {"r²SCAN": 0.5, "PBEsol": 0.51, "RPBE": 0.55}}}], "result": {"in the perfect crystal": {"carried_in_r²SCAN_by": "the Ti interstitial", "activation_energy_eV": {"r²SCAN": 2.85, "PBEsol": 2.65, "RPBE": 2.68}}, "along [1-100]": {"carried_in_r²SCAN_by": "the Ti vacancy", "activation_energy_eV": {"r²SCAN": 1.87, "PBEsol": 1.71, "RPBE": 1.6}}, "along [11-2-6]": {"carried_in_r²SCAN_by": "the Ti vacancy", "activation_energy_eV": {"r²SCAN": 1.87, "PBEsol": 1.71, "RPBE": 1.6}}, "easiest_direction_less_the_perfect_crystal_eV": {"r²SCAN": -0.98, "PBEsol": -0.94, "RPBE": -1.07}, "agreement": "The methods agree on the sign. In r²SCAN, PBEsol and RPBE the activation energy is lower along the boundary. They span 0.13 eV, or 12% of the largest.", "log10_rates": {"about": "The common logarithm of (kT/h) exp(−E/kT), per second, with that activation energy as E. The prefactor is assumed, and entropies and correlation are left out, so it may be off by a few powers of ten.", "at_100_C": {"easiest direction": {"r²SCAN": -12.4, "PBEsol": -10.2, "RPBE": -8.7, "spread": 3.7}, "perfect crystal": {"r²SCAN": -25.6, "PBEsol": -22.9, "RPBE": -23.3, "spread": 2.7}}, "at_400_C": {"easiest direction": {"r²SCAN": -0.9, "PBEsol": 0.3, "RPBE": 1.2, "spread": 2.1}, "perfect crystal": {"r²SCAN": -8.2, "PBEsol": -6.7, "RPBE": -6.9, "spread": 1.5}}}}, "structures": {"of": "the Ti vacancy, at the boundary, relaxed in r²SCAN", "cell_A": [[7.6272, 4.865, 0.0], [-7.6272, 4.865, 0.0], [0.0, 0.0, 25.0954]], "boundary_at_z_A": 12.55, "symbols": "Ti Ti Ti Ti Ti Ti Ti Ti Ti Ti Ti Ti Ti Ti Ti Ti Ti Ti Ti Ti Ti Ti Ti Ti Ti Ti Ti Ti Ti Ti Ti Ti Ti Ti Ti Ti Ti Ti Ti Ti Ti Ti Ti Ti Ti Ti Ti Ti Ti Ti Ti Ti Ti Ti Ti Ti Ti Ti Ti Ti Ti Ti Ti Ti Ti Ti Ti Ti Ti Ti Ti Ti Ti Ti Ti Ti Ti Ti Ti Ti Ti Ti Ti Ti Ti Ti Ti Ti Ti Ti Ti Ti Ti Ti Ti Ti Ti Ti Ti Ti Ti Ti Ti Ti Ti Ti Ti", "lowest_form_A": [[-0.02, 5.19, 0.19], [1.24, 7.77, 0.94], [2.88, 5.69, 1.79], [1.61, 8.12, 23.3], [2.52, 5.34, 24.16], [3.79, 7.63, 24.91], [2.52, 0.33, 0.19], [3.79, 2.9, 0.94], [5.42, 0.82, 1.79], [4.15, 3.25, 23.3], [5.06, 0.47, 24.16], [6.34, 2.76, 24.91], [5.07, 5.19, 0.19], [6.33, 7.77, 0.94], [7.97, 5.69, 1.79], [6.7, 8.12, 23.3], [7.6, 5.34, 24.16], [8.88, 7.63, 24.91], [3.48, 8.58, 2.44], [0.14, 6.39, 3.17], [1.11, 8.95, 3.93], [2.71, 6.7, 4.49], [3.63, 9.32, 5.18], [0.22, 7.1, 5.96], [-1.6, 4.98, 6.63], [2.7, 7.68, 7.34], [1.06, 5.38, 8.1], [0.12, 8.03, 8.72], [-1.42, 5.72, 9.33], [2.83, 8.4, 10.11], [0.94, 6.32, 10.72], [-1.12, 7.04, 12.27], [2.56, 9.21, 12.73], [1.72, 6.61, 13.38], [-0.1, 8.8, 14.26], [-0.93, 6.07, 14.92], [2.43, 8.28, 15.67], [1.54, 5.67, 16.31], [-0.14, 7.86, 17.03], [-1.01, 5.24, 17.74], [2.33, 7.42, 18.45], [4.1, 9.58, 19.12], [-0.16, 6.92, 19.9], [1.49, 9.15, 20.6], [2.4, 6.52, 21.18], [4.0, 8.81, 21.93], [-0.3, 6.13, 22.66], [6.03, 3.71, 2.44], [2.69, 1.53, 3.16], [3.65, 4.09, 3.93], [5.24, 1.85, 4.49], [6.18, 4.46, 5.2], [2.76, 2.23, 5.96], [0.95, 0.11, 6.64], [5.24, 2.85, 7.37], [3.66, 0.57, 8.09], [2.63, 3.19, 8.72], [1.13, 0.9, 9.32], [5.32, 3.51, 10.13], [3.45, 1.53, 10.75], [2.58, 4.36, 11.57], [1.39, 2.04, 12.35], [5.07, 4.39, 12.87], [3.97, 1.75, 13.49], [2.34, 3.87, 14.34], [1.6, 1.15, 14.99], [4.97, 3.4, 15.64], [4.08, 0.79, 16.37], [2.4, 3.0, 17.06], [1.52, 0.37, 17.75], [4.89, 2.57, 18.46], [6.63, 4.72, 19.13], [2.39, 2.05, 19.9], [4.03, 4.29, 20.58], [4.95, 1.66, 21.19], [6.54, 3.95, 21.93], [2.24, 1.27, 22.66], [8.57, 8.58, 2.44], [5.23, 6.39, 3.18], [6.18, 8.95, 3.94], [7.79, 6.71, 4.48], [8.71, 9.32, 5.19], [5.3, 7.08, 6.01], [3.49, 4.98, 6.63], [7.77, 7.67, 7.35], [6.22, 5.44, 8.2], [5.22, 8.01, 8.78], [3.59, 5.72, 9.32], [7.69, 8.18, 10.24], [7.48, 4.65, 11.48], [5.16, 9.42, 11.57], [4.63, 6.78, 11.63], [7.7, 9.35, 12.8], [6.62, 6.71, 13.57], [4.86, 8.79, 14.25], [4.1, 6.09, 14.85], [7.52, 8.27, 15.71], [6.61, 5.63, 16.35], [4.95, 7.85, 16.98], [4.06, 5.25, 17.7], [7.41, 7.42, 18.46], [9.17, 9.59, 19.12], [4.93, 6.92, 19.89], [6.58, 9.16, 20.6], [7.49, 6.52, 21.19], [9.08, 8.81, 21.93], [4.78, 6.13, 22.66]], "top_of_the_easiest_route_A": [[-0.02, 5.19, 0.19], [1.24, 7.77, 0.94], [2.88, 5.69, 1.79], [1.61, 8.12, 23.3], [2.52, 5.34, 24.16], [3.79, 7.63, 24.91], [2.52, 0.33, 0.19], [3.79, 2.9, 0.94], [5.42, 0.82, 1.79], [4.15, 3.25, 23.3], [5.06, 0.47, 24.16], [6.34, 2.76, 24.91], [5.07, 5.19, 0.19], [6.33, 7.77, 0.94], [7.97, 5.69, 1.79], [6.7, 8.12, 23.3], [7.6, 5.34, 24.16], [8.88, 7.63, 24.91], [3.5, 8.58, 2.44], [0.17, 6.4, 3.17], [1.12, 8.97, 3.92], [2.74, 6.74, 4.5], [3.63, 9.37, 5.22], [0.26, 7.16, 5.97], [-1.52, 5.02, 6.66], [2.75, 7.69, 7.38], [1.08, 5.44, 8.1], [0.22, 8.11, 8.71], [-1.47, 5.88, 9.45], [2.81, 8.56, 10.21], [0.96, 6.38, 10.86], [0.1, 9.02, 11.63], [2.68, 9.56, 12.87], [1.25, 6.99, 13.55], [-0.42, 8.86, 14.35], [-1.0, 5.97, 15.04], [2.43, 8.1, 15.75], [1.42, 5.51, 16.31], [-0.12, 7.85, 16.98], [-1.08, 5.22, 17.74], [2.24, 7.38, 18.46], [4.04, 9.51, 19.13], [-0.17, 6.88, 19.92], [1.45, 9.14, 20.61], [2.39, 6.5, 21.16], [3.97, 8.81, 21.93], [-0.32, 6.13, 22.66], [6.04, 3.72, 2.44], [2.71, 1.53, 3.17], [3.66, 4.11, 3.92], [5.28, 1.87, 4.49], [6.17, 4.5, 5.2], [2.8, 2.3, 5.97], [1.03, 0.16, 6.65], [5.29, 2.82, 7.34], [3.62, 0.6, 8.1], [2.74, 3.22, 8.74], [1.08, 0.98, 9.47], [5.38, 3.63, 10.09], [3.64, 1.58, 10.9], [2.69, 4.29, 11.57], [1.09, 1.93, 12.22], [5.15, 4.48, 12.73], [6.15, 1.92, 12.42], [3.1, 2.78, 13.9], [1.45, 0.97, 15.05], [4.99, 3.34, 15.82], [3.9, 0.71, 16.37], [2.43, 2.95, 16.97], [1.44, 0.35, 17.77], [4.81, 2.52, 18.47], [6.58, 4.65, 19.14], [2.38, 2.02, 19.9], [3.99, 4.27, 20.61], [4.93, 1.64, 21.17], [6.51, 3.95, 21.93], [2.23, 1.27, 22.66], [8.58, 8.58, 2.44], [5.25, 6.4, 3.16], [6.2, 8.97, 3.92], [7.82, 6.73, 4.5], [8.72, 9.37, 5.21], [5.33, 7.17, 5.96], [3.56, 5.02, 6.66], [7.84, 7.69, 7.38], [6.17, 5.46, 8.04], [5.29, 8.11, 8.75], [3.63, 5.87, 9.44], [7.86, 8.54, 10.18], [6.11, 6.33, 10.77], [5.38, 9.02, 11.62], [3.77, 6.91, 12.34], [8.01, 9.3, 13.12], [6.3, 6.78, 13.58], [4.75, 8.78, 14.34], [3.86, 5.7, 14.87], [7.5, 8.14, 15.68], [6.44, 5.63, 16.41], [4.93, 7.83, 16.96], [3.97, 5.24, 17.77], [7.36, 7.4, 18.44], [9.12, 9.51, 19.11], [4.92, 6.88, 19.89], [6.54, 9.13, 20.59], [7.48, 6.52, 21.16], [9.06, 8.82, 21.93], [4.77, 6.13, 22.66]]}, "notes_on_the_results": {"doubts": ["For the Ti interstitial, at the boundary: the final single point at its highest point along [11-2-6] is magnetic, which lowers it by 0.06 eV in r²SCAN, and it wasn't relaxed in that state.", "For the Ti interstitial, at the boundary: its highest hop along [11-2-6] moves 5 atoms at once, by 7.1 Å in all, in a cell only 9.0 Å wide, so its barrier may depend on that width.", "For the Ti vacancy, in the perfect crystal: the final single point at its highest point in any direction is magnetic, which lowers it by 0.09 eV in r²SCAN, and it wasn't relaxed in that state."]}, "run_times": ["search for forms and paths on the learned potential PET-OMAD, 2 runs (107 to 109 atoms): 336 to 2,421 s each on 16 vCPUs (AMD EPYC).", "r²SCAN relaxations of forms, paths and saddles in the DFT code, 58 runs (95 to 109 atoms): 189 to 9,542 s each on 8 vCPUs (AMD EPYC, Intel Xeon).", "search for forms and paths on the learned potential PET-OMAD, 15 runs (107 to 109 atoms): 2 to 1,008 s each on 8 vCPUs (AMD EPYC, Intel Xeon).", "r²SCAN single point, with a search for lower electronic states, in the DFT code, in which at least one calculation stopped for want of memory, 16 runs (107 to 109 atoms): 2,781 to 12,388 s each on 8 vCPUs (AMD EPYC, Intel Xeon).", "r²SCAN single point, with a search for lower electronic states, in the DFT code, 6 runs (107 atoms): 73 to 118 s each on one H200.", "r²SCAN single point, with a search for lower electronic states, in the DFT code, 16 runs (95 to 109 atoms): 646 to 11,885 s each on 8 vCPUs (AMD EPYC, Intel Xeon).", "PBEsol stresses of the perfect crystal, for its lattice, in the DFT code (2 atoms): 13 s on 16 vCPUs (AMD EPYC).", "PBEsol single point, with a search for lower electronic states, in the DFT code, 13 runs (95 to 109 atoms): 270 to 933 s each on 8 vCPUs (AMD EPYC, Intel Xeon).", "RPBE stresses of the perfect crystal, for its lattice, in the DFT code (2 atoms): 15 s on 16 vCPUs (AMD EPYC).", "RPBE single point, with a search for lower electronic states, in the DFT code, 13 runs (95 to 109 atoms): 288 to 1,559 s each on 8 vCPUs (AMD EPYC, Intel Xeon).", "r²SCAN single point, with a search for lower electronic states, in the DFT code, 8 runs (109 atoms): 80 to 120 s each on one H100.", "r²SCAN single point, with a search for lower electronic states, in the DFT code, 2 runs (109 atoms): 2,975 to 5,820 s each on 16 vCPUs (Intel Xeon).", "search for forms and paths on the learned potential PET-MAD, 9 runs (95 to 97 atoms): 2 to 1,581 s each on 8 vCPUs (AMD EPYC, Intel Xeon)."]}